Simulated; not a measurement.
{"material": "P-3m1 Ba₅Ta₄O₁₅(0001) on Pbam Ca₂SnO₄(010)", "family": "junctions of semiconductors and insulators", "design": {"substrate": "Ca2SnO4", "film": "Ba5Ta4O15", "fit": 1}, "method": "One abrupt interface between two stoichiometric slabs in vacuum, at 0 K, with the film strained to the substrate. Indices are on the axes of each space group's standard setting. Each crystal was relaxed beforehand in r²SCAN+rVV10 in VASP. The learned potential PET-MAD ranked its faces and endings, and with D3 chose the arrangement, and but for magnetic metals and some other magnets set the film's thinning and inner displacements and each slab's far face, which DFT holds as they are. r²SCAN+rVV10 in our DFT code (PAW, 480 eV, dipole correction) relaxed up to 6 Å on each side of the interface, and the same atoms of each slab alone, for up to three pairs of endings. The values are those of the pair with the highest work of separation less the cost of its two cuts, which is the potential's less what the bare slabs gain in DFT. Band edges are those of the unstrained bulk crystals in HSE06, plus any spin–orbit shift from r²SCAN in VASP, lined up by the atoms' potentials in each slab's middle, and followed to the interface along any field there.", "check_against_measurements": {"summary": "The valence offsets were compared with published measurements on 103 pairs, whatever face was measured, and the conduction offsets on 40, many of them derived from measured gaps. They were 0.91 and 0.93 eV off (root mean square). Half of the valence offsets were within 0.38 eV, but 19 missed by over 1 eV, and the worst by 3.9 eV. Sorted afterwards, those with a face that is said to be made neutral by a partly filled plane, or with a warning of a field, did no better than predicting no change, and those with a gap of over 6 eV were about 1.2 eV off. The work and the dipole are unchecked. About a fifth of the library was added after this comparison: most of its magnets, ordered alloys and semimetals, every crystal of over 24 atoms, and those with Pr, Nd or a noble gas.", "properties": {"valence offset": {"bar": "missed, with a mean error in a change of 0.92 eV, against a bar of 0.35 and 1.76 for predicting no change", "least_change_taken_as_resolved": "0.95 eV"}, "conduction offset": {"bar": "missed, with a mean error in a change of 0.70 eV, against a bar of 0.35 and 1.42 for predicting no change", "least_change_taken_as_resolved": "0.95 eV"}}}, "warnings": ["Nothing tests how far the two crystals would react in time, or whether this interface could be grown. Other faces, endings or oxygen contents can give very different values."], "caution": "Some of these results are doubtful; see the notes after them.", "substrate": {"formula": "Ca2SnO4", "space_group": "Pbam", "lattice_lengths_A": [5.748, 9.68, 3.268], "face": "(010)", "cells_in_the_ending": 1, "outer_planes_before_relaxing": "CaO, O at 1.4 Å, Sn at 1.9 Å, O at 2.3 Å", "on_the_relaxed_bare_face": "each element's outermost atom lies at a depth of 0.0 Å for O, 0.2 Å for Ca and 1.7 Å for Sn", "hse06_gap_eV": 4.47, "r2scan_rvv10_gap_without_spin_orbit_coupling_eV": 3.46, "spin_orbit_coupling_included": true, "bare_ionisation_energy_eV": 6.01, "bare_electron_affinity_eV": 1.53}, "film": {"formula": "Ba5Ta4O15", "space_group": "P-3m1", "lattice_lengths_A": [5.779, 5.779, 11.782], "face": "(0001)", "cells_in_the_ending": 1, "outer_planes_before_relaxing": "Ba, O₃ at 0.5 Å, Ta at 1.4 Å, BaO₃ at 2.8 Å", "on_the_relaxed_bare_face": "each element's outermost atom lies at a depth of 0.0 Å for Ba, 0.3 Å for O and 1.2 Å for Ta", "note": "The lattice lengths are the unstrained crystal's, and the bare levels the strained film's.", "hse06_gap_eV": 4.35, "r2scan_rvv10_gap_without_spin_orbit_coupling_eV": 3.53, "spin_orbit_coupling_included": true, "bare_ionisation_energy_eV": 5.61, "bare_electron_affinity_eV": 1.27}, "fit": "2 cells of Ba₅Ta₄O₁₅(0001) on 3 of Ca₂SnO₄(010), with [11-20] along [100], in 56.4 Å² and 180 atoms; the film is strained by −0.5% and −2.1% in the plane and +1.2% along its normal", "values": {"valence_offset_eV": -0.75, "conduction_offset_eV": -0.88, "work_of_separation_J_per_m2": 1.03, "shortest_distance_across_A": 2.21, "interface_dipole_eV": -1.14, "alignment": "staggered (type II), with the lower conduction edge in Ba₅Ta₄O₁₅ and the higher valence edge in Ca₂SnO₄"}, "standard_errors": {}, "definitions": {"valence_offset_eV": "The film's valence edge less the substrate's.", "conduction_offset_eV": "The film's conduction edge less the substrate's.", "work_of_separation_J_per_m2": "The energy to part the interface into two relaxed slabs, with the film still strained.", "shortest_distance_across_A": "The shortest distance between an atom of the substrate and one of the film.", "interface_dipole_eV": "How far joining raises the film's levels against the substrate's, from where a common vacuum level puts them."}, "search": ["the learned potential PET-MAD, with D3's dispersion, relaxed 48 placings of 3 pairs of endings, and has a work of separation of 1.09 J/m² for this one", "Ca₂SnO₄ ends, before relaxing and in one cell of its face, in CaO, O at 1.4 Å, Sn at 1.9 Å, O at 2.3 Å", "Ba₅Ta₄O₁₅ ends, before relaxing and in one cell of its face, in Ba, O₃ at 0.5 Å, Ta at 1.4 Å, BaO₃ at 2.8 Å"], "other_endings": ["in the same DFT with Ca₂SnO₄ ending in CaO, CaO at 1.3 Å, O at 2.6 Å, which ranks 0.11 J/m² behind: valence offset +0.05 eV, conduction offset −0.08 eV, dipole −0.39 eV and work of separation 0.93 J/m², with a bare ionisation energy of 6.05 eV for Ca₂SnO₄ and O–Ca nearest across (its joined cell's furthest atom, of Ba, moved 0.57 Å)", "in the same DFT with Ca₂SnO₄ ending in O, Sn at 0.5 Å, O at 1.0 Å, CaO at 2.3 Å, which ranks 0.14 J/m² behind: valence offset −0.04 eV, conduction offset −0.17 eV, dipole −2.34 eV and work of separation 0.89 J/m², with a bare ionisation energy of 7.91 eV for Ca₂SnO₄ and O–Sn nearest across (its joined cell's furthest atom, of O, moved 0.68 Å)"], "bonding": "shortest distance across 2.21 Å (O–Ca, the film's atom first); contacts within 1.17 times their covalent radii and 0.7 Å of both atoms' shortest: O–Ca 7.1 per nm² at 2.21–2.65 Å, Ba–O 5.3 per nm² at 2.50–2.69 Å, Ba–Ca 1.8 per nm² at 3.27 Å", "structure": {"cell_A": [[0.0, 5.748, 0.0], [-9.804, 0.0, 0.0], [0.0, 0.0, 56.0]], "symbols": "O Ca O Sn O Ca O O Ca O Sn O Ca O O Ca O Sn O Ca O O Ca O Sn O Ca O O Ca O Sn O Ca O O Ca O Sn O Ca O O Ca O Sn O Ca O O Ca O Sn O Ca O O Ca O Sn O Ca O O Ca O Sn O Ca O O Ca O Sn O Ca O O Ca O Sn O Ca O Ba O O O Ta Ba O O O Ta Ba O O O Ta O O O Ba Ta O O O Ba Ba O O O Ta Ba O O O Ta Ba O O O Ta O O O Ba Ta O O O Ba Ba O O O Ta Ba O O O Ta Ba O O O Ta O O O Ba Ta O O O Ba Ba O O O Ta Ba O O O Ta Ba O O O Ta O O O Ba Ta O O O Ba", "substrate_atoms": 84, "positions_from_the_learned_potential_A": [[-4.9, 3.88, 6.87], [-6.54, 5.24, 7.1], [-6.54, 1.51, 8.17], [-4.9, 2.85, 8.6], [-6.54, 4.14, 9.18], [-6.53, 0.41, 10.42], [-4.9, 2.08, 10.48], [-4.9, 4.96, 11.6], [-6.54, 3.28, 11.7], [-6.54, 1.31, 12.98], [-4.9, 0.0, 13.46], [-6.54, 4.44, 13.93], [-6.54, 2.47, 15.21], [-4.9, 0.79, 15.33], [-4.9, 3.66, 16.43], [-6.54, 5.35, 16.54], [-6.54, 1.57, 17.82], [-4.9, 2.87, 18.3], [-6.54, 4.18, 18.77], [-6.51, 0.41, 20.05], [-4.9, 2.09, 20.16], [-4.91, 4.91, 21.3], [-6.54, 3.28, 21.36], [-6.49, 1.27, 22.63], [-4.87, 5.69, 23.17], [-6.59, 4.39, 23.67], [-6.51, 2.29, 24.73], [-5.0, 0.7, 25.04], [-1.64, 3.88, 6.87], [-3.27, 5.24, 7.1], [-3.27, 1.51, 8.17], [-1.63, 2.85, 8.6], [-3.27, 4.14, 9.18], [-3.27, 0.41, 10.42], [-1.63, 2.08, 10.48], [-1.64, 4.96, 11.6], [-3.27, 3.28, 11.7], [-3.27, 1.31, 12.98], [-1.63, 0.0, 13.46], [-3.27, 4.44, 13.93], [-3.27, 2.47, 15.21], [-1.63, 0.79, 15.33], [-1.63, 3.66, 16.43], [-3.27, 5.35, 16.54], [-3.27, 1.57, 17.82], [-1.63, 2.87, 18.3], [-3.27, 4.18, 18.77], [-3.28, 0.39, 20.08], [-1.65, 2.09, 20.15], [-1.65, 4.94, 21.26], [-3.27, 3.23, 21.49], [-3.29, 1.2, 22.58], [-1.66, 0.02, 23.11], [-3.23, 4.44, 23.71], [-3.15, 1.19, 26.08], [-1.39, 0.88, 24.94], [-8.17, 3.88, 6.87], [-0.0, 5.24, 7.1], [-0.0, 1.51, 8.17], [-8.17, 2.85, 8.6], [-0.0, 4.14, 9.18], [-9.8, 0.41, 10.42], [-8.17, 2.08, 10.48], [-8.17, 4.96, 11.6], [0.0, 3.28, 11.7], [0.0, 1.31, 12.98], [-8.17, 0.0, 13.46], [0.0, 4.44, 13.93], [0.0, 2.47, 15.21], [-8.17, 0.79, 15.33], [-8.17, 3.66, 16.43], [0.0, 5.35, 16.54], [0.0, 1.57, 17.82], [-8.17, 2.87, 18.3], [0.0, 4.18, 18.77], [-0.01, 0.44, 20.06], [-8.15, 2.09, 20.15], [-8.14, 5.0, 21.24], [-9.8, 3.35, 21.23], [-0.04, 1.35, 22.49], [-8.17, 0.05, 23.1], [-9.77, 4.53, 23.48], [-0.19, 2.61, 24.44], [-8.32, 1.17, 24.81], [-3.09, 1.13, 49.13], [-3.09, 3.97, 48.76], [-5.57, 2.52, 48.77], [-5.56, 5.45, 48.76], [-6.37, 1.11, 47.91], [-4.75, 3.98, 46.72], [-4.74, 1.11, 46.42], [-2.31, 2.52, 46.43], [-2.31, 5.44, 46.43], [-3.12, 1.11, 45.38], [-6.39, 1.11, 44.14], [-3.93, 5.42, 44.14], [-3.93, 2.54, 44.14], [-1.48, 1.1, 44.14], [-4.75, 3.98, 42.9], [-3.12, 3.98, 41.87], [-5.57, 2.55, 41.87], [-5.55, 5.4, 41.86], [-3.12, 1.11, 41.61], [-6.39, 1.1, 40.41], [-4.76, 1.13, 39.53], [-2.31, 2.57, 39.54], [-2.28, 5.39, 39.52], [-4.76, 3.98, 38.98], [-3.11, 1.11, 37.37], [-3.1, 3.95, 36.82], [-5.56, 2.52, 36.82], [-5.58, 5.45, 36.83], [-6.38, 1.11, 35.94], [-4.75, 3.98, 34.74], [-4.75, 1.1, 34.48], [-2.3, 2.53, 34.48], [-2.31, 5.44, 34.49], [-3.12, 1.11, 33.44], [-6.39, 1.11, 32.21], [-3.93, 5.42, 32.21], [-3.93, 2.54, 32.21], [-1.48, 1.1, 32.21], [-4.77, 4.01, 30.98], [-3.11, 4.01, 29.98], [-5.58, 2.57, 29.93], [-5.6, 5.42, 30.01], [-3.11, 1.11, 29.79], [-6.36, 1.2, 28.49], [-4.68, 0.92, 27.79], [-2.66, 2.78, 27.54], [-2.2, 5.49, 27.65], [-4.94, 4.35, 26.78], [-7.99, 4.0, 49.13], [-8.0, 1.09, 48.76], [-0.67, 5.39, 48.77], [-0.66, 2.58, 48.76], [-1.47, 3.99, 47.91], [-9.65, 1.11, 46.72], [-9.64, 3.98, 46.42], [-7.21, 5.39, 46.43], [-7.21, 2.57, 46.43], [-8.02, 3.98, 45.38], [-1.48, 3.98, 44.14], [-8.83, 2.54, 44.14], [-8.83, 5.42, 44.14], [-6.38, 3.98, 44.14], [-9.65, 1.1, 42.9], [-8.02, 1.11, 41.87], [-0.67, 5.43, 41.87], [-0.65, 2.53, 41.86], [-8.02, 3.98, 41.61], [-1.49, 3.98, 40.41], [-9.66, 4.0, 39.53], [-7.21, 5.44, 39.54], [-7.18, 2.52, 39.52], [-9.66, 1.1, 38.98], [-8.02, 3.99, 37.37], [-8.01, 1.08, 36.82], [-0.66, 5.4, 36.82], [-0.68, 2.57, 36.83], [-1.48, 3.98, 35.94], [-9.65, 1.11, 34.74], [-9.65, 3.97, 34.48], [-7.2, 5.41, 34.48], [-7.21, 2.56, 34.49], [-8.02, 3.98, 33.44], [-1.48, 3.98, 32.21], [-8.83, 2.54, 32.21], [-8.83, 5.42, 32.21], [-6.38, 3.98, 32.21], [-9.66, 1.11, 30.97], [-8.03, 1.19, 29.88], [-0.6, 5.41, 29.92], [-0.73, 2.51, 29.93], [-8.04, 3.98, 29.62], [-1.57, 3.94, 28.46], [-9.79, 3.73, 27.51], [-7.13, 5.46, 27.69], [-6.92, 2.53, 27.34], [-9.48, 0.64, 26.97]], "relaxed_positions_A": [[-4.9, 3.88, 6.87], [-6.54, 5.24, 7.1], [-6.54, 1.51, 8.17], [-4.9, 2.85, 8.6], [-6.54, 4.14, 9.18], [-6.53, 0.41, 10.42], [-4.9, 2.08, 10.48], [-4.9, 4.96, 11.6], [-6.54, 3.28, 11.7], [-6.54, 1.31, 12.98], [-4.9, 0.0, 13.46], [-6.54, 4.44, 13.93], [-6.54, 2.47, 15.21], [-4.9, 0.79, 15.33], [-4.9, 3.66, 16.43], [-6.54, 5.35, 16.54], [-6.54, 1.57, 17.82], [-4.9, 2.87, 18.3], [-6.54, 4.18, 18.77], [-6.51, 0.4, 20.05], [-4.9, 2.09, 20.17], [-4.91, 4.91, 21.31], [-6.54, 3.28, 21.36], [-6.5, 1.27, 22.64], [-4.87, 5.7, 23.17], [-6.58, 4.4, 23.68], [-6.52, 2.3, 24.73], [-4.99, 0.72, 25.04], [-1.64, 3.88, 6.87], [-3.27, 5.24, 7.1], [-3.27, 1.51, 8.17], [-1.63, 2.85, 8.6], [-3.27, 4.14, 9.18], [-3.27, 0.41, 10.42], [-1.63, 2.08, 10.48], [-1.64, 4.96, 11.6], [-3.27, 3.28, 11.7], [-3.27, 1.31, 12.98], [-1.63, 0.0, 13.46], [-3.27, 4.44, 13.93], [-3.27, 2.47, 15.21], [-1.63, 0.79, 15.33], [-1.63, 3.66, 16.43], [-3.27, 5.35, 16.54], [-3.27, 1.57, 17.82], [-1.63, 2.87, 18.3], [-3.27, 4.18, 18.77], [-3.28, 0.38, 20.08], [-1.65, 2.09, 20.15], [-1.65, 4.94, 21.27], [-3.27, 3.23, 21.48], [-3.29, 1.21, 22.58], [-1.66, 0.03, 23.13], [-3.24, 4.46, 23.73], [-3.14, 1.21, 26.09], [-1.39, 0.88, 24.95], [-8.17, 3.88, 6.87], [-0.0, 5.24, 7.1], [-0.0, 1.51, 8.17], [-8.17, 2.85, 8.6], [-0.0, 4.14, 9.18], [-9.8, 0.41, 10.42], [-8.17, 2.08, 10.48], [-8.17, 4.96, 11.6], [0.0, 3.28, 11.7], [0.0, 1.31, 12.98], [-8.17, 0.0, 13.46], [0.0, 4.44, 13.93], [0.0, 2.47, 15.21], [-8.17, 0.79, 15.33], [-8.17, 3.66, 16.43], [0.0, 5.35, 16.54], [0.0, 1.57, 17.82], [-8.17, 2.87, 18.3], [0.0, 4.18, 18.77], [-0.01, 0.44, 20.07], [-8.15, 2.09, 20.16], [-8.14, 4.99, 21.25], [-9.8, 3.34, 21.23], [-0.04, 1.35, 22.5], [-8.17, 0.06, 23.11], [-9.77, 4.54, 23.5], [-0.2, 2.62, 24.44], [-8.32, 1.16, 24.82], [-3.09, 1.13, 49.14], [-3.09, 3.97, 48.77], [-5.57, 2.52, 48.78], [-5.56, 5.46, 48.77], [-6.37, 1.12, 47.91], [-4.75, 3.99, 46.73], [-4.74, 1.11, 46.42], [-2.31, 2.52, 46.44], [-2.31, 5.45, 46.43], [-3.12, 1.11, 45.38], [-6.38, 1.11, 44.14], [-3.93, 5.42, 44.14], [-3.93, 2.55, 44.15], [-1.48, 1.11, 44.14], [-4.75, 3.98, 42.91], [-3.12, 3.99, 41.87], [-5.57, 2.56, 41.87], [-5.55, 5.4, 41.86], [-3.12, 1.11, 41.62], [-6.39, 1.11, 40.41], [-4.76, 1.13, 39.54], [-2.31, 2.57, 39.54], [-2.28, 5.4, 39.53], [-4.75, 3.98, 38.98], [-3.11, 1.12, 37.38], [-3.1, 3.96, 36.83], [-5.56, 2.53, 36.82], [-5.58, 5.45, 36.83], [-6.38, 1.11, 35.95], [-4.75, 3.99, 34.74], [-4.75, 1.1, 34.49], [-2.3, 2.54, 34.49], [-2.31, 5.44, 34.5], [-3.12, 1.11, 33.45], [-6.38, 1.11, 32.22], [-3.93, 5.42, 32.22], [-3.93, 2.55, 32.22], [-1.48, 1.11, 32.22], [-4.77, 4.01, 30.98], [-3.1, 4.02, 29.99], [-5.58, 2.57, 29.94], [-5.6, 5.42, 30.02], [-3.11, 1.11, 29.79], [-6.35, 1.2, 28.5], [-4.68, 0.9, 27.8], [-2.68, 2.79, 27.56], [-2.18, 5.5, 27.66], [-4.96, 4.37, 26.73], [-7.99, 4.0, 49.14], [-7.99, 1.1, 48.77], [-0.67, 5.4, 48.78], [-0.65, 2.58, 48.77], [-1.47, 3.99, 47.91], [-9.65, 1.11, 46.73], [-9.64, 3.99, 46.42], [-7.21, 5.39, 46.44], [-7.21, 2.57, 46.43], [-8.02, 3.99, 45.38], [-1.48, 3.99, 44.14], [-8.83, 2.55, 44.14], [-8.83, 5.42, 44.15], [-6.38, 3.98, 44.14], [-9.65, 1.11, 42.91], [-8.02, 1.11, 41.87], [-0.66, 5.43, 41.87], [-0.65, 2.53, 41.86], [-8.02, 3.98, 41.62], [-1.49, 3.98, 40.41], [-9.66, 4.01, 39.54], [-7.21, 5.44, 39.54], [-7.18, 2.52, 39.53], [-9.66, 1.11, 38.98], [-8.02, 3.99, 37.38], [-8.01, 1.08, 36.83], [-0.66, 5.4, 36.82], [-0.68, 2.58, 36.83], [-1.48, 3.99, 35.95], [-9.65, 1.11, 34.74], [-9.65, 3.97, 34.49], [-7.2, 5.41, 34.49], [-7.21, 2.57, 34.5], [-8.02, 3.99, 33.45], [-1.48, 3.99, 32.22], [-8.83, 2.55, 32.22], [-8.83, 5.42, 32.22], [-6.38, 3.98, 32.22], [-9.65, 1.11, 30.96], [-8.03, 1.19, 29.89], [-0.61, 5.41, 29.92], [-0.72, 2.51, 29.93], [-8.04, 3.98, 29.61], [-1.57, 3.95, 28.46], [-9.79, 3.73, 27.52], [-7.14, 5.46, 27.7], [-6.92, 2.53, 27.34], [-9.48, 0.65, 26.97]], "largest_force_eV_per_A": 0.062}, "notes_on_the_results": {"warnings": ["The joined cell has rearranged, moving an atom of Ca in Ca₂SnO₄ by 1.7 Å, and another search could end elsewhere.", "The crystals have begun to react or mix, and the values include that. These atoms have lost at least half of their shortest bonds to their own crystal, and are bonded to the other: 1 Ca of Ca₂SnO₄ (from O to O)."]}, "run_times": ["structure search with the learned potential PET-MAD and D3 (180 atoms): 610 s on 16 vCPUs (AMD EPYC).", "r²SCAN+rVV10 potentials and edges of a bulk crystal in our DFT code, 2 runs (14 to 24 atoms): 6 to 17 s each on 16 vCPUs (AMD EPYC, Intel Xeon).", "HSE06 band edges of a bulk crystal in our DFT code (14 atoms): 13 s on 16 vCPUs (AMD EPYC).", "HSE06 band edges of a bulk crystal in our DFT code (24 atoms): 8 s on 60 vCPUs (AMD EPYC).", "r²SCAN+rVV10 relaxation of a slab in our DFT code, 7 runs (84 to 180 atoms): 61 to 1,334 s each on 16 vCPUs (AMD EPYC, Intel Xeon).", "r²SCAN+rVV10 single point of a slab in our DFT code, 7 runs (84 to 180 atoms): 23 to 356 s each on 16 vCPUs (AMD EPYC, Intel Xeon)."]}